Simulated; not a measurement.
{"material": "Pm-3m ScPt(110) on P-4m2 Ga₂AsP(100) [zincblende (110)]", "family": "metals on semiconductors and insulators", "design": {"substrate": "Ga2AsP", "film": "ScPt", "fit": 1}, "method": "One abrupt interface between two stoichiometric slabs in vacuum, at 0 K, with the film strained to the substrate. Indices are on the axes of each space group's standard setting. Each crystal was relaxed beforehand in r²SCAN+rVV10 in VASP. The learned potential PET-MAD ranked its faces and endings, and with D3 chose the arrangement, and but for magnetic metals and some other magnets set the film's thinning and inner displacements and each slab's far face, which DFT holds as they are. r²SCAN+rVV10 in our DFT code (PAW, 480 eV, dipole correction) relaxed up to 6 Å on each side of the interface, and the same atoms of each slab alone, for up to three pairs of endings. The values are those of the pair with the highest work of separation less the cost of its two cuts, which is the potential's less what the bare slabs gain in DFT. Band edges are those of the unstrained bulk crystals in HSE06, plus any spin–orbit shift from r²SCAN in VASP, lined up by the atoms' potentials in each slab's middle, and followed to the interface along any field there.", "check_against_measurements": {"summary": "The barriers were compared with published measurements on 249 pairs, whatever face was measured and with a pair's two barriers related by its measured gap, and were 0.45 eV off for electrons and 0.53 for holes (root mean square), with the largest misses on wide gaps. Their differences between two substrates under one metal beat predicting none, though for electrons only narrowly without the gaps of over 5 eV, but those between two metals on one substrate didn't: they were 0.44 eV off against 0.38, though 70% of those measured at 0.2 eV or more had the right sign. The works were compared with those of 62 pairs, mostly from liquid drops on ceramics or glass and then raised by 28% (the median by which the solid metals' calculated surface energies exceed their liquids' measured surface tensions), and were 0.76 J/m² too high on average, most of all on nitrides, SiC and diamond, and their differences were worse than predicting none (1.04 against 0.54 J/m²). The dipole is unchecked. Where two metals' barriers were calculated to differ by 0.65 eV or more, the measured difference was typically a third of that, so a ranking of metals is the calculation's, and may not hold in real contacts. The 25 electron barriers that were calculated at 0.6 eV or less, with 1.5 eV or more for holes, were 0.5 eV too low on average. About a fifth of the library was added after this comparison: most of its magnets, ordered alloys and semimetals, every crystal of over 24 atoms, and those with Pr, Nd or a noble gas. Eleven electron barriers with those metals, seven of them Cr's, were then 0.77 eV off, or 0.43 without Cr on BN, which was 2.2 eV too low. Three more were stopped unfinished.", "properties": {"electron barrier": {"bar": "missed, with an error in a change of substrate of 0.63 eV, against a bar of 0.40 and 1.31 for predicting no change", "least_change_taken_as_resolved": "0.65 eV"}, "hole barrier": {"bar": "missed, with an error in a change of substrate of 0.80 eV, against a bar of 0.40 and 1.71 for predicting no change", "least_change_taken_as_resolved": "0.8 eV"}}, "failed": {"a barrier's change between two metals on one substrate": "an error of 0.44 eV, against a bar of 0.40 and 0.38 for predicting no change", "work of separation": "an error in a change of 1.04 J/m², against a bar of 0.45 and 0.54 for predicting no change"}}, "known_limit": "Against measurements of liquid metals on crystals with a gap, this method's works of separation did worse than predicting no change. They are those of ideal, clean faces, and can be many times the measured ones, above all on diamond, SiC and nitrides.", "warnings": ["Under this face, Ga₂AsP's ordered cell has planes with unlike shares of As and P, where a random alloy's are alike. So its bare levels and the values belong to this ordering and ending, and needn't be the alloy's.", "Ga₂AsP is a small ordered cell, which stands for a crystal whose mixed atoms are usually disordered. Its gap and band edges may differ from a random one's by a few tenths of an eV.", "Nothing tests how far the two crystals would react in time, or whether this interface could be grown. Other faces, endings or oxygen contents can give very different values."], "substrate": {"formula": "Ga2AsP", "space_group": "P-4m2", "lattice_lengths_A": [3.912, 3.912, 5.561], "face": "(100)", "cells_in_the_ending": 1, "outer_planes_before_relaxing": "GaP, GaAs at 2.0 Å", "on_the_relaxed_bare_face": "each element's outermost atom lies at a depth of 0.0 Å for P, 0.5 Å for Ga and 2.1 Å for As", "hse06_gap_eV": 1.76, "r2scan_rvv10_gap_without_spin_orbit_coupling_eV": 1.45, "spin_orbit_coupling_included": true, "bare_ionisation_energy_eV": 5.4, "bare_electron_affinity_eV": 3.64}, "film": {"formula": "ScPt", "space_group": "Pm-3m", "lattice_lengths_A": [3.282, 3.282, 3.282], "face": "(110)", "cells_in_the_ending": 1, "outer_planes_before_relaxing": "ScPt, ScPt at 2.3 Å", "on_the_relaxed_bare_face": "each element's outermost atom lies at a depth of 0.0 Å for Sc and 0.3 Å for Pt", "note": "The lattice lengths are the unstrained crystal's, and the bare levels the strained film's.", "bare_work_function_eV": 3.76}, "fit": "3 cells of ScPt(110) on 2 of Ga₂AsP(100), with [1-11] along [001], in 43.5 Å² and 78 atoms; the film is strained by −2.2% and −2.7% in the plane and +2.6% along its normal", "values": {"electron_barrier_eV": 0.83, "hole_barrier_eV": 0.93, "work_of_separation_J_per_m2": 2.02, "shortest_distance_across_A": 2.44, "interface_dipole_eV": -0.7}, "standard_errors": {}, "definitions": {"electron_barrier_eV": "The substrate's conduction edge less the Fermi level.", "hole_barrier_eV": "The Fermi level less the substrate's valence edge.", "work_of_separation_J_per_m2": "The energy to part the interface into two relaxed slabs, with the film still strained.", "shortest_distance_across_A": "The shortest distance between an atom of the substrate and one of the film.", "interface_dipole_eV": "How far joining raises the film's levels against the substrate's, from where a common vacuum level puts them."}, "search": ["the learned potential PET-MAD, with D3's dispersion, relaxed 32 placings of 2 pairs of endings, and has a work of separation of 2.10 J/m² for this one", "Ga₂AsP ends, before relaxing and in one cell of its face, in GaP, GaAs at 2.0 Å", "ScPt ends, before relaxing and in one cell of its face, in ScPt, ScPt at 2.3 Å", "Ga₂AsP's indices are on its ordered cell's axes, and its (100) is the (110) face of its parent zincblende"], "other_endings": ["in the same DFT with Ga₂AsP ending in GaAs, GaP at 2.0 Å, which ranks 0.15 J/m² behind: electron barrier 0.87 eV, hole barrier 0.89 eV, dipole −0.73 eV and work of separation 1.87 J/m², with a bare ionisation energy of 5.38 eV for Ga₂AsP and Pt–Ga nearest across (its joined cell's furthest atom, of Ga, moved 0.29 Å)"], "bonding": "shortest distance across 2.44 Å (Pt–P, the film's atom first); contacts within 1.17 times their covalent radii and 0.7 Å of both atoms' shortest: Pt–P 4.6 per nm² at 2.44–2.84 Å, Pt–Ga 4.6 per nm² at 2.53–2.58 Å, Sc–P 9.2 per nm² at 2.70–2.96 Å, Sc–Ga 9.2 per nm² at 2.77–3.12 Å", "structure": {"cell_A": [[0.0, 5.561, 0.0], [-7.824, 0.0, 0.0], [0.0, 0.0, 48.0]], "symbols": "Ga As Ga P Ga As Ga P Ga As Ga P Ga As Ga P Ga As Ga P Ga As Ga P Ga As Ga P Ga As Ga P Ga As Ga P Ga As Ga P Ga As Ga P Ga As Ga P Sc Pt Sc Pt Sc Pt Sc Pt Sc Pt Sc Pt Sc Pt Sc Pt Sc Pt Sc Pt Sc Pt Sc Pt Sc Pt Sc Pt Sc Pt", "substrate_atoms": 48, "positions_from_the_learned_potential_A": [[-1.96, 4.55, 8.02], [-3.91, 0.17, 7.28], [-3.91, 1.43, 9.4], [-1.95, 2.78, 9.55], [-1.95, 4.15, 11.5], [-3.91, 0.04, 11.44], [-3.91, 1.44, 13.43], [-1.96, 2.78, 13.43], [-1.96, 4.12, 15.39], [-3.91, 0.0, 15.39], [-3.91, 1.44, 17.34], [-1.96, 2.78, 17.34], [-1.96, 4.12, 19.3], [-3.91, 0.0, 19.3], [-3.91, 1.44, 21.25], [-1.96, 2.78, 21.25], [-1.96, 4.12, 23.21], [-3.91, 0.0, 23.21], [-3.9, 1.47, 25.14], [-1.95, 2.79, 25.19], [-1.96, 4.09, 27.18], [-3.9, 5.55, 27.06], [-4.09, 1.15, 29.14], [-2.03, 2.81, 29.2], [-5.87, 4.55, 8.02], [-7.82, 0.17, 7.28], [-7.82, 1.43, 9.4], [-5.86, 2.78, 9.55], [-5.86, 4.15, 11.5], [-7.82, 0.04, 11.44], [0.0, 1.44, 13.43], [-5.87, 2.78, 13.43], [-5.87, 4.12, 15.39], [0.0, 0.0, 15.39], [0.0, 1.44, 17.34], [-5.87, 2.78, 17.34], [-5.87, 4.12, 19.3], [0.0, 0.0, 19.3], [0.0, 1.44, 21.25], [-5.87, 2.78, 21.25], [-5.87, 4.12, 23.21], [0.0, 0.0, 23.21], [-0.02, 1.41, 25.17], [-5.89, 2.75, 25.13], [-5.85, 4.13, 27.0], [-7.82, 5.54, 27.16], [-7.77, 1.51, 29.08], [-5.86, 2.91, 29.0], [-6.91, 4.77, 40.72], [-6.91, 1.99, 40.42], [-5.61, 1.06, 38.28], [-0.39, 0.14, 38.34], [-6.9, 4.78, 35.95], [-6.9, 2.0, 35.95], [-5.64, 1.07, 33.68], [-0.37, 5.53, 33.4], [-6.87, 4.73, 30.92], [-6.89, 1.95, 31.5], [-1.7, 1.06, 40.72], [-1.7, 3.84, 40.42], [-0.39, 2.92, 38.28], [-3.0, 1.99, 38.34], [-1.69, 1.07, 35.95], [-1.69, 3.85, 35.95], [-0.39, 2.82, 33.63], [-3.03, 2.0, 33.56], [-1.76, 0.97, 31.19], [-1.58, 3.83, 31.38], [-4.3, 2.92, 40.72], [-4.3, 0.13, 40.42], [-3.0, 4.77, 38.28], [-5.61, 3.84, 38.34], [-4.3, 2.92, 35.95], [-4.3, 0.14, 35.95], [-3.0, 4.76, 33.63], [-5.64, 3.88, 33.36], [-4.23, 3.08, 31.11], [-4.38, 0.25, 31.48]], "relaxed_positions_A": [[-1.96, 4.55, 8.02], [-3.91, 0.17, 7.28], [-3.91, 1.43, 9.4], [-1.95, 2.78, 9.55], [-1.95, 4.15, 11.5], [-3.91, 0.04, 11.44], [-3.91, 1.44, 13.43], [-1.96, 2.78, 13.43], [-1.96, 4.12, 15.39], [-3.91, 0.0, 15.39], [-3.91, 1.44, 17.34], [-1.96, 2.78, 17.34], [-1.96, 4.12, 19.3], [-3.91, 0.0, 19.3], [-3.91, 1.44, 21.25], [-1.96, 2.78, 21.25], [-1.96, 4.12, 23.21], [-3.91, 0.0, 23.21], [-3.89, 1.46, 25.16], [-1.95, 2.79, 25.19], [-1.95, 4.09, 27.19], [-3.89, 5.55, 27.09], [-4.08, 1.2, 29.16], [-2.03, 2.79, 29.22], [-5.87, 4.55, 8.02], [-7.82, 0.17, 7.28], [-7.82, 1.43, 9.4], [-5.86, 2.78, 9.55], [-5.86, 4.15, 11.5], [-7.82, 0.04, 11.44], [0.0, 1.44, 13.43], [-5.87, 2.78, 13.43], [-5.87, 4.12, 15.39], [0.0, 0.0, 15.39], [0.0, 1.44, 17.34], [-5.87, 2.78, 17.34], [-5.87, 4.12, 19.3], [0.0, 0.0, 19.3], [0.0, 1.44, 21.25], [-5.87, 2.78, 21.25], [-5.87, 4.12, 23.21], [0.0, 0.0, 23.21], [-0.02, 1.42, 25.18], [-5.88, 2.75, 25.13], [-5.85, 4.14, 27.03], [-7.82, 5.55, 27.16], [-7.77, 1.48, 29.11], [-5.87, 2.92, 29.02], [-6.88, 4.83, 40.78], [-6.88, 2.05, 40.48], [-5.57, 1.12, 38.34], [-0.36, 0.2, 38.41], [-6.87, 4.84, 36.01], [-6.87, 2.06, 36.01], [-5.65, 1.07, 33.71], [-0.41, 5.53, 33.44], [-6.88, 4.72, 30.98], [-6.89, 1.95, 31.49], [-1.66, 1.12, 40.78], [-1.66, 3.9, 40.48], [-0.36, 2.98, 38.34], [-2.97, 2.05, 38.41], [-1.66, 1.13, 36.01], [-1.66, 3.91, 36.01], [-0.38, 2.84, 33.67], [-3.02, 2.0, 33.62], [-1.77, 0.95, 31.23], [-1.58, 3.82, 31.38], [-4.27, 2.98, 40.78], [-4.27, 0.19, 40.48], [-2.97, 4.83, 38.34], [-5.58, 3.9, 38.41], [-4.26, 2.98, 36.01], [-4.26, 0.2, 36.01], [-3.0, 4.77, 33.68], [-5.63, 3.88, 33.39], [-4.24, 3.09, 31.17], [-4.39, 0.23, 31.48]], "largest_force_eV_per_A": 0.027}, "run_times": ["structure search with the learned potential PET-MAD and D3 (78 atoms): 185 s on 16 vCPUs (AMD EPYC).", "r²SCAN+rVV10 potentials and edges of a bulk crystal in our DFT code (4 atoms): 7 s on 16 vCPUs (Intel Xeon).", "HSE06 band edges of a bulk crystal in our DFT code (4 atoms): 6 s on 16 vCPUs (AMD EPYC).", "r²SCAN+rVV10 relaxation of a slab in our DFT code, 5 runs (30 to 78 atoms): 37 to 299 s each on 16 vCPUs (AMD EPYC, Intel Xeon).", "r²SCAN+rVV10 single point of a slab in our DFT code, 5 runs (30 to 78 atoms): 36 to 143 s each on 16 vCPUs (AMD EPYC, Intel Xeon)."]}